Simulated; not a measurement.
{"formula": "La2Zn5Si3", "space_group": "P4mm", "property": "Bader charges", "method": {"name": "r²SCAN, with Bader's analysis of the density", "program": "our DFT code", "known_error": "In our tests on over 100 crystals, our DFT code's and VASP's mean charges of an element differed by 0.01 e in the median, and by about 0.3 e at most, in perchlorates, where our DFT code's match a calculation with all the electrons."}, "notes": ["Sites are numbered by element in the order of the structure's list, and are given only where an element's atoms differ by 0.05 e or more.", "A Bader charge is not an oxidation state: in a salt it's usually smaller, and in an alloy it also counts how the atoms share the space.", "Our own script averages the atoms' charges, and gives any maximum of the density on a bond between two like atoms of a non-metal or metalloid to those atoms.", "Electrons between the atoms, as in an electride, count as an atom's unless the density has a maximum there."], "values": {"mean_charges_e": {"La": 1.47, "Zn": -0.12, "Si": -0.79}, "charges_of_unlike_sites_e": {"Zn1": -0.36, "Zn2": 0.03, "Zn3": -0.14, "Si1": -0.84, "Si2": -0.78, "Si3": -0.73}, "mean_basin_volumes_Å3": {"La": 22.0, "Zn": 16.0, "Si": 20.7}}, "structure": {"cell": {"a": 4.251, "c": 10.308}, "sites": [["La", "1a", 0, 0, 0], ["La", "1b", 0.5, 0.5, 0.4977], ["Zn", "1a", 0, 0, 0.6203], ["Zn", "2c", 0.5, 0, 0.2487], ["Zn", "2c", 0.5, 0, 0.7504], ["Si", "1a", 0, 0, 0.3837], ["Si", "1b", 0.5, 0.5, 0.1163], ["Si", "1b", 0.5, 0.5, 0.8861]], "relaxed_in": "r²SCAN", "starting_structure": "a guess, made by putting other elements into another crystal's structure, and relaxing or resizing it with learned potentials"}, "ground_state": {"method": "r²SCAN", "program": "our DFT code", "energy_above_hull_meV_per_atom": 9, "magnetic_order": "none"}, "run_times": {"this_property": ["Our DFT code, r²SCAN single point with Bader charges (10 atoms, 486 k-points): 37 s on 4 vCPUs (AMD EPYC)."]}}